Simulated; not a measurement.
{"material": "amorphous Si₅₉Ta₂₃Sc₁₈ oxynitride with 25% N", "family": "silicate, aluminate and oxynitride glasses", "design": {"Al": 0, "Mg": 0, "Sr": 0, "La": 0, "Y": 0, "Sc": 18, "Ta": 23, "Ti": 0, "nitrogen": 25}, "nominal_atomic_percent": {"Si": 21.07, "Ta": 8.21, "Sc": 6.43, "O": 48.21, "N": 16.07}, "method": "One small cell of this glass, which a learned potential quenched from the melt. r²SCAN in the DFT code relaxed the atoms without spin, in a cell whose volume the potential had set, and HSE06 was run on the result. A gap lies between a cell's highest filled and lowest empty levels at Γ, so tail and defect states count. The formation energy is from the elements' crystals and O₂ and N₂ molecules, with no correction. The quench is many orders of magnitude faster than any real melt's, and the glass has no hydrogen or pores, so a deposited film may be denser or lighter. This composition may crystallise, unmix or lose nitrogen when it is really melted.", "check_against_measurements": "None of these values has been checked against measurements.", "atoms_in_the_cell": {"N": 12, "O": 39, "Sc": 5, "Si": 16, "Ta": 7}, "shows_crystalline_order": false, "formation_energy_ev_per_atom": -2.513, "r2scan_gap_ev": 3.352, "hse06_gap_ev": 4.306, "relaxation": {"converged": true, "steps": 7, "energy_change_ev": -0.348, "largest_force_left_ev_per_angstrom": 0.056}, "structure_from_the_learned_potential": {"cubic_cell_side_angstrom": 10.257, "positions_angstrom": {"N": [[4.054, 7.546, 1.719], [1.413, 1.019, 5.445], [6.647, 6.228, 8.772], [5.775, 0.092, 6.128], [6.085, 8.777, 4.15], [2.604, 0.181, 7.451], [9.255, 2.448, 3.958], [10.196, 2.81, 9.304], [4.477, 8.426, 9.343], [1.173, 2.304, 1.701], [4.789, 5.335, 0.092], [0.666, 10.191, 0.159]], "O": [[8.15, 9.037, 2.37], [2.346, 3.816, 10.033], [1.451, 7.79, 8.583], [6.352, 1.423, 9.008], [9.388, 0.68, 7.381], [9.354, 6.938, 0.168], [4.935, 5.135, 2.686], [9.514, 5.064, 3.949], [4.825, 2.922, 3.793], [3.259, 10.007, 0.639], [8.257, 9.178, 9.519], [3.284, 5.825, 8.364], [3.363, 9.154, 5.144], [7.009, 3.71, 10.235], [9.086, 7.294, 7.344], [2.271, 6.191, 3.268], [1.775, 3.863, 4.21], [6.583, 6.99, 1.834], [9.668, 3.199, 6.525], [0.174, 0.011, 2.823], [0.939, 8.565, 6.027], [1.458, 8.31, 1.944], [6.416, 1.038, 3.441], [1.802, 3.019, 7.351], [0.349, 5.185, 7.968], [8.058, 1.435, 0.79], [2.204, 6.181, 0.584], [3.542, 0.896, 2.809], [6.532, 4.79, 4.768], [5.544, 3.796, 8.075], [4.026, 2.227, 6.469], [3.942, 5.078, 5.063], [5.461, 2.027, 1.277], [7.176, 2.453, 6.141], [1.677, 6.015, 5.814], [5.792, 9.45, 1.421], [8.372, 0.137, 4.83], [5.003, 7.673, 6.515], [0.093, 4.466, 1.304]], "Sc": [[2.27, 9.482, 9.18], [8.258, 4.04, 5.147], [8.599, 0.85, 2.712], [9.849, 8.65, 1.214], [9.346, 0.842, 9.387]], "Si": [[6.747, 0.039, 4.743], [2.437, 7.055, 1.936], [0.855, 3.339, 0.363], [2.429, 5.305, 4.604], [2.06, 9.719, 5.979], [3.098, 5.222, 9.898], [6.687, 2.11, 0.217], [5.119, 4.47, 4.13], [6.07, 4.671, 9.33], [5.152, 6.23, 1.567], [6.618, 8.506, 2.508], [4.96, 1.676, 2.799], [4.943, 8.939, 5.484], [4.446, 8.891, 0.717], [0.346, 3.567, 7.855], [2.494, 1.722, 6.719]], "Ta": [[8.267, 7.396, 9.038], [0.243, 3.719, 3.091], [5.778, 1.951, 7.19], [9.733, 1.34, 5.682], [0.717, 6.926, 7.159], [4.823, 6.987, 8.248], [1.745, 0.477, 1.856]]}}, "structure_relaxed_by_dft": {"cubic_cell_side_angstrom": 10.257, "positions_angstrom": {"N": [[4.019, 7.545, 1.79], [1.433, 1.03, 5.473], [6.68, 6.232, 8.758], [5.808, 0.091, 6.155], [6.105, 8.765, 4.169], [2.618, 0.188, 7.483], [9.256, 2.514, 3.925], [10.182, 2.806, 9.31], [4.46, 8.377, 9.399], [1.182, 2.283, 1.672], [4.767, 5.461, 10.25], [0.6, 10.151, 0.184]], "O": [[8.137, 9.056, 2.351], [2.321, 3.843, 10.02], [1.458, 7.771, 8.552], [6.414, 1.46, 9.011], [9.48, 0.645, 7.377], [9.356, 6.937, 0.099], [4.91, 5.064, 2.555], [9.578, 5.121, 4.064], [4.821, 2.894, 3.783], [3.2, 9.977, 0.656], [8.2, 9.189, 9.474], [3.224, 5.83, 8.32], [3.405, 9.176, 5.153], [6.965, 3.738, 0.041], [9.118, 7.338, 7.306], [2.215, 6.071, 3.213], [1.794, 3.826, 4.266], [6.561, 6.998, 1.819], [9.693, 3.136, 6.523], [0.191, 0.024, 2.907], [0.984, 8.566, 6.013], [1.385, 8.248, 2.003], [6.417, 1.013, 3.44], [1.833, 3.033, 7.391], [0.303, 5.172, 7.893], [8.048, 1.457, 0.819], [2.173, 6.217, 0.551], [3.532, 0.858, 2.831], [6.595, 4.78, 4.579], [5.553, 3.788, 8.104], [4.046, 2.226, 6.465], [4.017, 5.103, 4.981], [5.43, 2.011, 1.274], [7.143, 2.492, 6.162], [1.755, 6.032, 5.804], [5.758, 9.448, 1.442], [8.382, 0.174, 4.824], [5.0, 7.676, 6.574], [0.095, 4.475, 1.339]], "Sc": [[2.215, 9.47, 9.197], [8.267, 4.031, 5.12], [8.637, 0.88, 2.717], [9.841, 8.585, 1.224], [9.314, 0.837, 9.397]], "Si": [[6.756, 0.025, 4.748], [2.4, 7.029, 1.939], [0.842, 3.357, 0.373], [2.465, 5.273, 4.604], [2.097, 9.72, 5.991], [3.05, 5.262, 9.852], [6.679, 2.127, 0.244], [5.151, 4.448, 4.027], [6.081, 4.689, 9.335], [5.128, 6.254, 1.543], [6.612, 8.51, 2.513], [4.948, 1.632, 2.795], [4.974, 8.927, 5.528], [4.4, 8.888, 0.769], [0.36, 3.556, 7.862], [2.517, 1.738, 6.748]], "Ta": [[8.274, 7.428, 8.997], [0.249, 3.811, 3.149], [5.78, 1.948, 7.206], [9.77, 1.331, 5.699], [0.731, 6.94, 7.12], [4.819, 6.946, 8.315], [1.698, 0.501, 1.877]]}}, "run_times": ["a learned potential's quench at 7 K/ps in LAMMPS, 4 melts to a run, 4 runs (398 to 403 atoms): 4,230 to 4,466 s each on 4 vCPUs (AMD EPYC).", "a learned potential's quench of 6 small cells in LAMMPS (78 atoms): 223 s on 4 vCPUs (AMD EPYC).", "r²SCAN relaxation, 6 runs (78 to 81 atoms): 32 to 181 s each on 16 vCPUs (AMD EPYC, Intel Xeon).", "r²SCAN single point, 6 runs (78 to 81 atoms): 5 to 14 s each on 16 vCPUs (AMD EPYC, Intel Xeon).", "HSE06 single point, 6 runs (78 to 81 atoms): 14 to 49 s each on 16 vCPUs (AMD EPYC, Intel Xeon)."]}